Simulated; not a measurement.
{"title": "A molecule breaks one of a surface atom's bonds (the etchant: Cl₂; the proton's relay: none; the surface: Ge(110), with one H on each top Ge atom; the site: 1; the bond: to *Ge (a back bond); the atom's end groups: Cl₃; the atom's bonds to the solid: 1; the earlier steps: 2 × HCl)", "sort": "a molecule breaks one of a surface atom's bonds", "series": [{"series": "A molecule breaks one of a surface atom's bonds (the proton's relay: none; the surface: Ge(110), with one H on each top Ge atom; the site: 1; the bond: to *Ge (a back bond); the atom's end groups: Cl₃; the atom's bonds to the solid: 1; the earlier steps: 2 × HCl)", "what_changes": "the etchant", "here": "Cl₂"}, {"series": "A molecule breaks one of a surface atom's bonds (the etchant: Cl₂; the proton's relay: none; the atom's end groups: Cl₃; the atom's bonds to the solid: 1; the earlier steps: 2 × HCl; the kind of bond: one to the solid)", "what_changes": "the surface and its site", "here": "Ge(110), with one H on each top Ge atom; site 1; (*Ge)GeCl₃; bond to *Ge (a back bond)"}, {"series": "A molecule breaks one of a surface atom's bonds (the etchant: Cl₂; the proton's relay: none; the surface: Ge(110), with one H on each top Ge atom; the site: 1; the atom's end groups at first: Cl; the kind of bond: one to the solid; the earlier steps' gas: HCl)", "what_changes": "the number of earlier steps on that atom, and where an atom has unlike bonds the one that breaks", "here": "2, (*Ge)GeCl₃, bond to *Ge (a back bond)"}, {"series": "A molecule breaks one of a surface atom's bonds (the etchant: X₂; the proton's relay: none; the surface: Ge(110), with one H on each top Ge atom; the site: 1; the bond: to *Ge (a back bond); the atom's end groups: X₃; the atom's bonds to the solid: 1; the earlier steps: 2 × HX)", "what_changes": "the halogen X", "here": "Cl"}], "method": "The structures were to be converged with r²SCAN+rVV10 on a slab, in VASP 6.6.1, after any search for them with a learned potential.", "no_result": "The step wasn't searched, since the product of the earlier step (*Ge)(*GeH)GeCl₂ + HCl(g) → (*Ge)GeCl₃ + *GeH₂ rearranged as it relaxed. ", "run_times": ["r²SCAN+rVV10 relaxation in VASP, with the learned potential PET-MAD choosing the steps (84 atoms): 675 s on 16 vCPUs (AMD EPYC).", "r²SCAN+rVV10 single point in VASP, after a rough start in RPBE, 6 runs (84 to 88 atoms): 225 to 1,871 s each on 32 vCPUs (AMD EPYC, Intel Xeon).", "search for the lowest product with the learned potential PET-MAD and D3(BJ), 3 runs (86 to 88 atoms): 186 to 342 s each on 16 vCPUs (AMD EPYC).", "r²SCAN+rVV10 relaxation in VASP, with the learned potential PET-MAD choosing the steps, 5 runs (84 to 88 atoms): 445 to 2,472 s each on 32 vCPUs (AMD EPYC).", "r²SCAN+rVV10 relaxation of a molecule in VASP, with the learned potential PET-MAD choosing the steps (2 atoms): 57 s on 8 vCPUs (AMD EPYC).", "r²SCAN+rVV10 single point of a molecule in VASP, after a rough start in RPBE (2 atoms): 91 s on 8 vCPUs (AMD EPYC)."]}